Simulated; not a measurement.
{"series": "Diffusion of Cu in place of Al, with one Al vacancy, along interfaces of Al3Sc (L12)", "what_changes": "the liner or cap", "about": "These values are gathered from the members' own records, and the series may have further members that aren't given here. A pair of members is compared in the methods that have both. The methods disagree on it if two put it in opposite orders, each by more than any stated margin, and it's otherwise too close to tell if one is within that margin. Signs are counted likewise. A percentage is null where the mean size is within the margin. Agreement between methods doesn't show that they're right.", "quantities": [{"quantity": "migration barrier in the easiest direction, in eV", "methods_and_checks": ["r²SCAN forms and saddles in the DFT code, from a learned potential's search, with the other methods as single points on those structures, scaled to their own lattices. They're at 0 K, with one defect in a small periodic cell. Each migration barrier counts from the lowest state in its own cell, so an interface that binds the mover can have a higher one than the crystal and still carry more. A migration barrier leaves out the cost of forming the defect. Antisites weren't sought beside a guest, while one of the host's own defects stands for any small group that was found with that atom less or more. Guests weren't tried inside the liner or cap. This sort missed its lab check, of activation energies along wires' interfaces. Differences between liners or caps were off by 0.39 eV, or 128% of their measured size. Real liners and caps are often amorphous, and ours are crystals."], "members": [{"member": "coincidence interface of Al3Sc(111) with O-terminated α-quartz SiO2(0001)", "r²SCAN": 1.97, "PBEsol": 1.63, "RPBE": 1.75}, {"member": "coincidence interface of Al3Sc(111) with Ta-terminated WC-type TaN(0001)", "r²SCAN": 1.21, "PBEsol": 1.19, "RPBE": 1.07}, {"member": "coincidence interface of Al3Sc(111) with Ti-terminated TiN(111)", "r²SCAN": 1.17, "PBEsol": 1.15, "RPBE": 1.03}], "agreement": {"margin": 0.05, "all methods": {"on_each_member's_sign": {"agree": 3, "disagree": 0}, "on_each_pair's_order": {"agree": 2, "disagree": 0, "too_close_to_tell": 1}}, "PBEsol against r²SCAN": {"on_each_member's_sign": {"agree": 3, "disagree": 0}, "on_each_pair's_order": {"agree": 2, "disagree": 0, "too_close_to_tell": 1}, "mean_difference": -0.127, "mean_absolute_difference_as_percent_of_the_mean_size": 8.7, "mean_absolute_difference_in_changes_between_members_as_percent_of_their_mean_size": 40.0}, "RPBE against r²SCAN": {"on_each_member's_sign": {"agree": 3, "disagree": 0}, "on_each_pair's_order": {"agree": 2, "disagree": 0, "too_close_to_tell": 1}, "mean_difference": -0.167, "mean_absolute_difference_as_percent_of_the_mean_size": 11.5, "mean_absolute_difference_in_changes_between_members_as_percent_of_their_mean_size": 10.0}}}, {"quantity": "segregation energy of the lowest state, in eV (negative where it's bound)", "methods_and_checks": ["r²SCAN forms and saddles in the DFT code, from a learned potential's search, with the other methods as single points on those structures, scaled to their own lattices. They're at 0 K, with one defect in a small periodic cell. Each migration barrier counts from the lowest state in its own cell, so an interface that binds the mover can have a higher one than the crystal and still carry more. A migration barrier leaves out the cost of forming the defect. Antisites weren't sought beside a guest, while one of the host's own defects stands for any small group that was found with that atom less or more. Guests weren't tried inside the liner or cap. This sort missed its lab check, of activation energies along wires' interfaces. Differences between liners or caps were off by 0.39 eV, or 128% of their measured size. Real liners and caps are often amorphous, and ours are crystals. "], "members": [{"member": "coincidence interface of Al3Sc(111) with O-terminated α-quartz SiO2(0001)", "r²SCAN": -2.18, "PBEsol": -1.99, "RPBE": -2.12}, {"member": "coincidence interface of Al3Sc(111) with Ta-terminated WC-type TaN(0001)", "r²SCAN": 0.6, "PBEsol": 0.62, "RPBE": 0.61}, {"member": "coincidence interface of Al3Sc(111) with Ti-terminated TiN(111)"}]}, {"quantity": "migration barrier in the easiest direction less the perfect crystal's, in eV", "methods_and_checks": ["r²SCAN forms and saddles in the DFT code, from a learned potential's search, with the other methods as single points on those structures, scaled to their own lattices. They're at 0 K, with one defect in a small periodic cell. Each migration barrier counts from the lowest state in its own cell, so an interface that binds the mover can have a higher one than the crystal and still carry more. A migration barrier leaves out the cost of forming the defect. Antisites weren't sought beside a guest, while one of the host's own defects stands for any small group that was found with that atom less or more. Guests weren't tried inside the liner or cap. This sort missed its lab check, of activation energies along wires' interfaces. Differences between liners or caps were off by 0.39 eV, or 128% of their measured size. Real liners and caps are often amorphous, and ours are crystals."], "members": [{"member": "coincidence interface of Al3Sc(111) with O-terminated α-quartz SiO2(0001)", "r²SCAN": 0.82, "RPBE": 0.74}, {"member": "coincidence interface of Al3Sc(111) with Ta-terminated WC-type TaN(0001)", "r²SCAN": 0.07, "PBEsol": 0.03, "RPBE": 0.07}, {"member": "coincidence interface of Al3Sc(111) with Ti-terminated TiN(111)", "r²SCAN": 0.02, "PBEsol": -0.01, "RPBE": 0.02}]}, {"quantity": "activation energy of that mover's dilute flux in the easiest direction less the perfect crystal's, in eV (with the segregation energy counted)", "methods_and_checks": ["r²SCAN forms and saddles in the DFT code, from a learned potential's search, with the other methods as single points on those structures, scaled to their own lattices. They're at 0 K, with one defect in a small periodic cell. Each migration barrier counts from the lowest state in its own cell, so an interface that binds the mover can have a higher one than the crystal and still carry more. A migration barrier leaves out the cost of forming the defect. Antisites weren't sought beside a guest, while one of the host's own defects stands for any small group that was found with that atom less or more. Guests weren't tried inside the liner or cap. This sort missed its lab check, of activation energies along wires' interfaces. Differences between liners or caps were off by 0.39 eV, or 128% of their measured size. Real liners and caps are often amorphous, and ours are crystals. "], "members": [{"member": "coincidence interface of Al3Sc(111) with O-terminated α-quartz SiO2(0001)", "r²SCAN": -1.36, "PBEsol": -1.52, "RPBE": -1.38}, {"member": "coincidence interface of Al3Sc(111) with Ta-terminated WC-type TaN(0001)", "r²SCAN": 0.66, "PBEsol": 0.65, "RPBE": 0.67}, {"member": "coincidence interface of Al3Sc(111) with Ti-terminated TiN(111)"}]}]}